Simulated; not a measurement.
{"formula": "Sc3Mn3Ge2Si", "space_group": "P-62m", "property": "altermagnetism and spin splitting", "method": {"name": "r²SCAN", "program": "dft", "known_error": "Its classing of a given order agreed with a second analysis for all 137 antiferromagnets in our tests, so it is as sure as the calculated order and structure."}, "notes": ["The remaining notes are on the crystal's structure and ground state.", "A non-collinear magnetic order, of which none was calculated, may be lower.", "r²SCAN can give a metal moments that are too large, or that the real one lacks, and can choose the wrong order.", "r²SCAN's large moments on Mn made several metals' volumes over 5% too large in our tests."], "caution": "The crystal's structure or ground state is in some doubt; see the notes after the results.", "values": {"is_altermagnet": false, "largest_spin_moment_within_a_sphere_μB": 3.44}, "structure": {"cell": {"a": 6.671, "c": 3.944}, "sites": [["Sc", "3f", 0.418, 0, 0], ["Mn", "3g", 0.7644, 0, 0.5], ["Ge", "2d", "1/3", "2/3", 0.5], ["Si", "1a", 0, 0, 0]], "relaxed_in": "r²SCAN", "starting_structure": "a guess, made by putting other elements into another crystal's structure, and relaxing or resizing it with learned potentials"}, "ground_state": {"method": "r²SCAN", "program": "dft", "energy_above_hull_meV_per_atom": 0, "magnetic_order": "antiferromagnetic"}, "notes_on_the_results": {"notes": ["In the calculated order, spins are opposed in 2/3 of the Mn–Mn pairs at 2.72 Å and in none at 3.94 Å. The real crystal's pattern can be another.", "It isn't an altermagnet, since a translation takes one spin's atoms to the other's, which makes the two spins' bands the same at every k-point. None of the orders that were searched is one.", "The remaining notes are on the crystal's structure and ground state.", "In its magnetic order, a distortion strains the crystal by up to 0.4% and shifts atoms by up to 0.03 Å, which is averaged out in the structure that is given."]}}